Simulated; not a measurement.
{"formula": "TaBr4F6", "space_group": "P2_1/c", "property": "Bader charges", "method": {"name": "r²SCAN+rVV10, with Bader's analysis of the density", "program": "our DFT code", "known_error": "In our tests on over 100 crystals, our DFT code's and VASP's mean charges of an element differed by 0.01 e in the median, and by about 0.3 e at most, in perchlorates, where our DFT code's match a calculation with all the electrons."}, "notes": ["A Bader charge is not an oxidation state: in a salt it's usually smaller, and in an alloy it also counts how the atoms share the space.", "Our own script averages the atoms' charges, and gives any maximum of the density on a bond between two like atoms of a non-metal or metalloid to those atoms.", "The values leave out spin–orbit coupling.", "The remaining notes are on the crystal's structure and ground state.", "With spin–orbit coupling a gap in r²SCAN+rVV10 is usually too narrow, so it needn't be nearer the real one than the gap without.", "r²SCAN+rVV10 can choose the wrong magnetic order, or give one to a crystal that really has none."], "caution": "The crystal's structure or ground state is in some doubt; see the notes after the results.", "structure": {"cell": {"a": 5.216, "b": 10.914, "c": 7.671, "beta": 86.37}, "sites": [["Ta", "2a", 0, 0, 0], ["Br", "4e", 0.236, 0.1288, 0.4456], ["Br", "4e", 0.4545, 0.6496, 0.8643], ["F", "4e", 0.1379, 0.5757, 0.2893], ["F", "4e", 0.1105, 0.6358, 0.6355], ["F", "4e", 0.3118, 0.0834, 1.0309]], "relaxed_in": "r²SCAN+rVV10", "starting_structure": "a guess, made by putting other elements into another crystal's structure, and relaxing or resizing it with learned potentials"}, "values": {"mean_charges_e": {"Ta": 3.28, "Br": 0.23, "F": -0.7}, "mean_basin_volumes_Å3": {"Ta": 8.6, "Br": 29.1, "F": 15.5}}, "ground_state": {"method": "r²SCAN+rVV10", "program": "our DFT code", "energy_above_hull_meV_per_atom": 0, "magnetic_order": "ferromagnetic", "kind_of_order_is_decided_in_this_method": false}, "notes_on_the_results": {"notes": ["The remaining notes are on the crystal's structure and ground state.", "The magnetic order is undecided, since the lowest states are too close to rank with confidence.", "The gap depends on the order: in r²SCAN+rVV10 and on the same k-points, another state, with opposed spins and no net moment, has a gap that is 0.09 eV wider.", "In r²SCAN+rVV10, a gap as narrow as this crystal's is often half the real one, or less."]}, "run_times": {"this_property": ["Our DFT code, r²SCAN+rVV10 single point with Bader charges (22 atoms, 108 k-points, spin-polarised): 23 s on 16 vCPUs (AMD EPYC)."]}}